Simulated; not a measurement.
{"formula": "TaNbSe4", "space_group": "P-6m2", "property": "orbital make-up of the electronic states", "method": {"name": "r²SCAN+rVV10, with Löwdin's projections of the states", "program": "our DFT code", "known_error": "In our tests on 61 crystals, our DFT code and VASP agreed within 0.05 eV on a centre and 1 point on a share nine times in ten, but another choice of orbitals often changes a share by 10 to 60% of itself, and typically moves a centre by 0.1 eV, or by 0.3 for an early metal's d and 0.7 for a metal's p."}, "notes": ["Our DFT code projects the states on free atoms' orbitals, made orthogonal by Löwdin's method, and our own script averages over energy, so counts and shares are approximate.", "A shell's centre is the mean energy of the middle 80% of its filled states, over all its element's atoms, and its marks are the means around their 10% and 90% points. Its count includes its share of the bonds, so a formally empty shell has one too.", "Energies are from the valence-band top, and states are counted down to −17 eV. A shell may have gaps between its marks, so its centre is a mean and needn't be a level. Weight in a distant band can pull a mark far out, and the centre too.", "The shares of the highest filled and the lowest empty state are means over any states that are degenerate with them. Those within 0.3 eV can differ, since a flatter band nearby can outweigh that state.", "The rest of the states lies in shells that aren't named, such as most elements' outer s, or in no orbital, as between the atoms. Most metals' empty p shells aren't projected on, so their neighbours' counts and shares take in part of that weight.", "These states are calculated without spin–orbit coupling, which would split Se 4p and Ta 5d, and could mix or swap the make-up of the band edges.", "The remaining notes are on the crystal's structure and ground state.", "r²SCAN+rVV10 can choose the wrong magnetic order, or give one to a crystal that really has none."], "caution": "The crystal's structure or ground state is in some doubt; see the notes after the results.", "structure": {"cell": {"a": 3.461, "c": 12.892}, "sites": [["Ta", "1a", 0, 0, 0], ["Nb", "1b", 0, 0, 0.5], ["Se", "2h", "1/3", "2/3", 0.129], ["Se", "2i", "2/3", "1/3", 0.3704]], "relaxed_in": "r²SCAN+rVV10", "starting_structure": "a guess, made by putting other elements into another crystal's structure, and relaxing or resizing it with learned potentials"}, "values": {"filled_shells": {"Ta 5d": {"electrons_per_atom": 3.9, "centre_eV": null, "lower_mark_eV": null, "upper_mark_eV": -0.3}, "Nb 4d": {"electrons_per_atom": 4.1, "centre_eV": -2.76, "lower_mark_eV": null, "upper_mark_eV": -0.5}, "Se 4p": {"electrons_per_atom": 4.3, "centre_eV": -2.96, "lower_mark_eV": -5.0, "upper_mark_eV": -1.1}}, "shares_within_0.3_eV_of_the_valence_band_top_percent": {"Ta 5d": 45, "Se 4p": 28, "Nb 4d": 22, "the rest": 5}, "shares_within_0.3_eV_of_the_conduction_band_bottom_percent": {"Nb 4d": 48, "Ta 5d": 30, "Se 4p": 18, "the rest": 5}, "shares_of_the_highest_filled_state_percent": {"Ta 5d": 63, "Se 4p": 23, "Nb 4d": 8, "the rest": 5}, "shares_of_the_lowest_empty_state_percent": {"Nb 4d": 64, "Ta 5d": 18, "Se 4p": 14, "the rest": 4}}, "ground_state": {"method": "r²SCAN+rVV10", "program": "our DFT code", "energy_above_hull_meV_per_atom": 0, "magnetic_order": "antiferromagnetic"}, "notes_on_the_results": {"notes": ["Part of Ta 5d lies far down, among the s bands, which pull its lower mark down to −8.6 eV, and can pull its centre too, which comes out at −2.88 eV, so neither is given as a value.", "Part of Nb 4d lies far down, among the s bands, which pull its lower mark down to −8.0 eV, so that isn't given as a value.", "The remaining notes are on the crystal's structure and ground state.", "In its magnetic order, a distortion shifts atoms by up to 0.01 Å, which is averaged out in the structure that is given.", "Calculated moments can open a gap as narrow as this crystal's in one that is really a metal, as r²SCAN's do in TaSe₂, though a real gap may also be wider."]}, "run_times": {"this_property": ["Our DFT code, r²SCAN+rVV10 single point with density of states (24 atoms, 81 k-points, 400-point k-mesh for the density of states, spin-polarised): 5.8 min on 16 vCPUs (AMD EPYC)."]}}